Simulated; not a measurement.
{"formula": "Fr2GdF6", "space_group": "P-62m", "property": "magnetic ground state among collinear orders", "method": {"name": "r²SCAN", "program": "dft", "known_error": "On compounds whose moments are Gd's in our tests, it told rightly whether a magnet has a net moment or is an antiferromagnet in 74 of 88, and gave a net moment to 14 of the 68 antiferromagnets."}, "notes": ["The moments are spins alone, and a site's is that within a sphere whose radius is about 0.4 of its atom's shortest bond.", "A label such as F1 counts that element's sites, in the structure's order.", "Nearly all the compounds of Fr from which the hull is built are copies of like elements' compounds, so a missing competing phase is likelier than usual.", "Without a U, r²SCAN can turn an insulating oxide or halide with moments into a metal.", "r²SCAN can choose the wrong magnetic order in a metal."], "caution": "Some of these results are doubtful; see the notes after them.", "structure": {"cell": {"a": 7.333, "c": 3.798}, "sites": [["Fr", "2c", "1/3", "2/3", 0], ["Gd", "1b", 0, 0, 0.5], ["F", "3f", 0.205, 0, 0], ["F", "3g", 0.6891, 0, 0.5]], "relaxed_in": "r²SCAN", "starting_structure": "a guess, made by putting other elements into another crystal's structure, with its cell estimated from like compounds, by learned potentials and a fit to DFT's volumes"}, "values": {"magnetic_order": "ferromagnetic", "kind_of_order_is_decided_in_this_method": true, "net_moment_μB_per_formula_unit": 8.0, "magnetisation_T": 0.53, "site_moments_μB": {"Gd": 6.86, "F1": 0.17, "F2": 0.16}, "spin_polarisation_at_fermi_level_percent": -99, "whole_band_gap_of_the_insulating_spin_eV": 7.14, "list_of_orders": [{"order": "parallel spins", "energy_meV_per_magnetic_atom": 0}, {"order": "spins opposed in none of the Gd–Gd pairs at 3.80 Å and 2/3 at 7.33 Å", "energy_meV_per_magnetic_atom": 7.2}, {"order": "spins opposed in half of the Gd–Gd pairs at 3.80 Å and 2/3 at 7.33 Å", "energy_meV_per_magnetic_atom": 40}, {"order": "spins opposed in all of the Gd–Gd pairs at 3.80 Å and 2/3 at 7.33 Å", "energy_meV_per_magnetic_atom": 80}]}, "ground_state": {"method": "r²SCAN", "program": "dft", "energy_above_hull_meV_per_atom": 62}, "notes_on_the_results": {"notes": ["By their coarse meshes of k-points, the list's energies can be several meV off.", "The polarisation is averaged over about 0.1 eV, and is negative since it favours the minority spin.", "This is the lowest state found from nine collinear starts. The list's distances and energies, per Gd, are from rougher runs with fewer k-points, on the structure relaxed from parallel spins. With the full k-points, and relaxed only where that promised a gain, the best other state lies 7.0 meV per Gd higher. The list leaves out further states, from +94 up.", "It is a half-metal, with its gap in the majority spin.", "Its bands and formation energy have no values with spin–orbit coupling, since the further runs for that didn't find the crystal's magnetic state again.", "The sizes of their spin moments in μB with the coupling, and in brackets without it, are: Gd 6.80 (6.87), F 0.15 (0.17), net 5.98 (6.00) per formula unit."]}}